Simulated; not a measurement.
{"formula": "GeSbS", "space_group": "Pnna", "property": "orbital make-up of the electronic states", "method": {"name": "r²SCAN+rVV10, with Löwdin's projections of the states", "program": "our DFT code", "known_error": "In our tests on 61 crystals, our DFT code and VASP agreed within 0.05 eV on a centre and 1 point on a share nine times in ten, but another choice of orbitals often changes a share by 10 to 60% of itself, and typically moves a centre by 0.1 eV, or by 0.3 for an early metal's d and 0.7 for a metal's p."}, "notes": ["Our DFT code projects the states on free atoms' orbitals, made orthogonal by Löwdin's method, and our own script averages over energy, so counts and shares are approximate.", "A shell's centre is the mean energy of the middle 80% of its filled states, over all its element's atoms, and its marks are the means around their 10% and 90% points. Its count includes its share of the bonds, so a formally empty shell has one too.", "Energies are from the valence-band top, and states are counted down to −17 eV. A shell may have gaps between its marks, so its centre is a mean and needn't be a level. Weight in a distant band can pull a mark far out, and the centre too.", "The shares of the highest filled and the lowest empty state are means over any states that are degenerate with them. Those within 0.3 eV can differ, since a flatter band nearby can outweigh that state.", "The rest of the states lies in shells that aren't named, such as most elements' outer s, or in no orbital, as between the atoms.", "These states are calculated without spin–orbit coupling, which would split Sb 5p.", "The remaining notes are on the crystal's structure and ground state.", "The gap in r²SCAN+rVV10 is typically 20 to 30% too narrow, by our tests."], "structure": {"cell": {"a": 5.291, "b": 10.404, "c": 12.58}, "sites": [["Ge", "4c", 0.25, 0, 0.2489], ["Ge", "4d", 0.6685, 0.25, 0.25], ["Sb", "8e", 0.0779, 0.6053, 0.8856], ["S", "8e", 0.077, 0.6405, 0.3646]], "relaxed_in": "r²SCAN+rVV10", "starting_structure": "a guess, made by putting other elements into a known structure and scaling its cell"}, "values": {"filled_shells": {"Ge 4s": {"electrons_per_atom": 1.3, "centre_eV": -8.92, "lower_mark_eV": -13.9, "upper_mark_eV": -4.4}, "Ge 4p": {"electrons_per_atom": 2.4, "centre_eV": null, "lower_mark_eV": null, "upper_mark_eV": -1.1}, "Sb 5s": {"electrons_per_atom": 1.7, "centre_eV": -8.28, "lower_mark_eV": -10.6, "upper_mark_eV": -2.7}, "Sb 5p": {"electrons_per_atom": 3.1, "centre_eV": -2.15, "lower_mark_eV": -6.6, "upper_mark_eV": -0.4}, "S 3p": {"electrons_per_atom": 4.5, "centre_eV": -2.64, "lower_mark_eV": -6.1, "upper_mark_eV": -0.7}}, "shares_within_0.3_eV_of_the_valence_band_top_percent": {"Sb 5p": 47, "S 3p": 34, "Ge 4p": 10, "Sb 5s": 6, "Ge 4s": 1, "the rest": 2}, "shares_within_0.3_eV_of_the_conduction_band_bottom_percent": {"Sb 5p": 33, "Ge 4s": 27, "S 3p": 18, "Ge 4p": 10, "Sb 5s": 5, "the rest": 7}, "shares_of_the_highest_filled_state_percent": {"Sb 5p": 48, "S 3p": 32, "Ge 4p": 9, "Sb 5s": 8, "Ge 4s": 1, "the rest": 1}, "shares_of_the_lowest_empty_state_percent": {"Sb 5p": 33, "Ge 4s": 29, "S 3p": 16, "Ge 4p": 8, "Sb 5s": 6, "the rest": 7}}, "ground_state": {"method": "r²SCAN+rVV10", "program": "our DFT code", "energy_above_hull_meV_per_atom": 15, "magnetic_order": "none"}, "notes_on_the_results": {"notes": ["Part of Ge 4p lies far down, among the s bands, which pull its lower mark down to −12.0 eV, and can pull its centre too, which comes out at −4.47 eV, so neither is given as a value."]}, "run_times": {"this_property": ["Our DFT code, r²SCAN+rVV10 single point with density of states (24 atoms, 45 k-points, 330-point k-mesh for the density of states): 71 s on 16 vCPUs (AMD EPYC)."]}}